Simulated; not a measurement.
{"formula": "La10Sb3Se7", "space_group": "C2/m", "property": "Bader charges", "method": {"name": "r²SCAN+rVV10, with Bader's analysis of the density", "program": "our DFT code", "known_error": "In our tests on over 100 crystals, our DFT code's and VASP's mean charges of an element differed by 0.01 e in the median, and by about 0.3 e at most, in perchlorates, where our DFT code's match a calculation with all the electrons."}, "notes": ["A Bader charge is not an oxidation state: in a salt it's usually smaller, and in an alloy it also counts how the atoms share the space.", "Our own script averages the atoms' charges, and gives any maximum of the density on a bond between two like atoms of a non-metal or metalloid to those atoms.", "Electrons between the atoms, as in an electride, count as an atom's unless the density has a maximum there.", "The values leave out spin–orbit coupling."], "values": {"mean_charges_e": {"La": 1.56, "Sb": -1.72, "Se": -1.49}, "mean_basin_volumes_Å3": {"La": 23.9, "Sb": 41.8, "Se": 34.0}}, "structure": {"cell": {"a": 7.627, "b": 22.019, "c": 7.607, "beta": 109.34}, "sites": [["La", "4i", 0.2542, 0, 0.7434], ["La", "8j", 0.2483, 0.3997, 0.7481], ["La", "8j", 0.2486, 0.303, 0.2386], ["Sb", "2a", 0, 0, 0], ["Sb", "4h", 0, 0.2973, 0.5], ["Se", "2d", 0, 0.5, 0.5], ["Se", "4g", 0, 0.2003, 0], ["Se", "4g", 0, 0.4029, 0], ["Se", "4h", 0, 0.0994, 0.5]], "relaxed_in": "r²SCAN+rVV10", "starting_structure": "a guess, made by putting other elements into another crystal's structure, and relaxing or resizing it with learned potentials"}, "ground_state": {"method": "r²SCAN+rVV10", "program": "our DFT code", "energy_above_hull_meV_per_atom": 9, "magnetic_order": "none"}, "run_times": {"this_property": ["Our DFT code, r²SCAN+rVV10 single point with Bader charges (20 atoms, 192 k-points): 47 s on 16 vCPUs (AMD EPYC)."]}}